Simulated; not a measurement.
{"subject": "Diffusion of Ti along the Σ7 (321)[-111] symmetric tilt boundary of Rh (fcc)", "series": ["Solutes and the host's own atoms diffusing along the Σ7 (321)[-111] symmetric tilt boundary of Rh (fcc), in which the moving element changes", "Diffusion of Ti along grain boundaries of Rh (fcc), in which the boundary changes", "Diffusion of Ti along the Σ7 (321)[-111] symmetric tilt boundary of metals, in which the host changes"], "method": "Plane-wave PAW r²SCAN, at a cutoff of 450 eV, with no spin–orbit coupling, zero-point energy, tunnelling or entropy. The periodic cell has 144 sites and one defect, 8.5 Å from its images. Its size is fixed, as are the atoms at its second boundary, 12.4 Å away. The perfect crystal's cell has 108 sites, and meshes that are about as dense. A learned potential proposed the defect's forms and the hops between them, some of several atoms at once, within about 4.5 Å of the boundary. An optimiser of ours then relaxed on r²SCAN's forces the forms that might be lowest, and the forms and saddles of the lowest routes, aiming at 0.03 eV/Å, on 5 k-points and with a Gaussian smearing of 0.25 eV. Those runs had no spin. It passed by those of the host's hops that the potential, corrected by the case's DFT results, put about 0.3 eV or more under their route's top. Hops in which atoms pass from site to site in a ring round the cell were left out. Each relaxed hop was traced from end to end, in steps that move no atom by more than about 1 Å, so a short one may have no points but its ends and its top. No frequencies were calculated. Each energy is a single point on 29 k-points, with a search for lower electronic states, extrapolated from a smearing of 0.15 eV. There the program solves a few k-points and interpolates to the rest, and the search's trials take a coarser mesh. The other methods are such single points on r²SCAN's deciding structures, on 29 k-points, scaled to their own volume of Rh: PBEsol (360 eV, lengths × 0.9943) and RPBE (360 eV, lengths × 1.0142). Lengths, charges and moments are r²SCAN's. A route is a chain of hops that carries Ti on without end, at least partly along the named direction, and its migration barrier is its highest point over that defect's lowest form. A guest and its vacancy or extra atom travel together, within about half the cell's width, so routes on which they part are left out. Each activation energy counts from the lowest state in its own cell, so where the boundary binds the mover it can have a higher one than the crystal and still carry more. An activation energy adds the cost of forming that defect from the lowest state of Ti in the same cell, with the host's atoms taken from or given to the perfect crystal.", "known_errors": "In random cases without a gap, a second search, twice as hard and on another potential, changed the easiest direction's value by 0.03 eV on average (2% of the mean value), and by over 0.1 eV in 4 of 32, and the other direction's by 0.02 eV on average (1% of the mean value), and by over 0.1 eV in 3 of 32. In tests, mostly of metals' grain boundaries, a new search in a cell of about twice the area changed the easiest direction's value by 0.15 eV on average (8% of the mean value), and by over 0.1 eV in 7 of 12, and the other direction's by 0.13 eV on average (6% of the mean value), and by over 0.1 eV in 3 of 11. One ordered boundary or interface at 0 K isn't a real one, which is more disordered and has many routes.", "lab_check": "This sort missed its lab check, of activation energies in metals. Differences between guests in one metal were off by 0.41 eV, or 148% of their measured size. Differences between metals' self-diffusion were off by 0.50 eV, or 54% of their measured size. Most guests' measurements are of the triple product, which includes segregation, and were compared with the route's top over the guest in the perfect crystal. The median of three of our higher-energy boundaries stood for a polycrystal. Each was taken in its easiest direction, though a real polycrystal needs the harder ones too.", "clean_boundary": {"method": "r²SCAN", "crystal": "fcc", "sigma": 7, "disorientation_deg": 38.21, "energy_J_m2": 1.349, "excess_volume_A": 0.25, "work_of_separation_J_m2": 4.01, "roomiest_hole_radius_A": 2.13, "roomiest_hole_radius_in_the_bulk_A": 1.9, "repeat_in_coincidence_cells": 1, "found_by": "A search of 1,778 trials on interatomic potentials, ranked by the learned PET-MAD, varied the grains' slide, the boundary's number of atoms and its repeat, at the crystal's composition. r²SCAN relaxed the lowest candidates, and this is the lowest of those that ended soundly, or the simplest that ties with it."}, "in_the_perfect_crystal": [{"defect": "Ti on a site", "searched": {"PET-MAD": {"starts": 5, "forms": 1}, "r²SCAN": {"forms": 1}}, "forms": [{"form": "A", "Ti": {"neighbours_A": {"Rh": [2.67, 2.67, 2.67, 2.67, 2.67, 2.67, 2.67, 2.68, 2.68, 2.68, 2.68, 2.68]}, "next_atom_beyond_those_A": 3.79, "Voronoi_volume_A3": 13.5, "from_the_nearest_Rh_site_A": 0.0, "Bader_charge_e": 1.55}, "over_the_lowest_form_eV": {"r²SCAN": 0.0}}], "lowest_form_over_the_lowest_state_of_Ti_here_eV": {"r²SCAN": 0.0, "PBEsol": 0.0, "RPBE": 0.0}}, {"defect": "Ti in place of Rh, with one Rh vacancy", "searched": {"PET-MAD": {"starts": 20, "forms": 6, "paths": 15}, "r²SCAN": {"forms": 5, "paths": 3, "further_tops_looked_at": 3}}, "forms": [{"form": "A", "Ti": {"neighbours_A": {"Rh": [2.65, 2.65, 2.65, 2.65, 2.68, 2.68, 2.68, 2.69, 2.7, 2.7, 2.7, 2.74]}, "next_atom_beyond_those_A": 3.75, "Voronoi_volume_A3": 13.6, "from_the_nearest_Rh_site_A": 0.05, "Bader_charge_e": 1.56}, "emptiest_Rh_site_before_it_was_emptied": {"neighbours_A": {"Rh": [2.69, 2.69, 2.69, 2.69, 2.69, 2.69, 2.69, 2.69, 2.69, 2.69, 2.69, 2.69]}, "next_atom_beyond_those_A": 3.8, "Voronoi_volume_A3": 13.7}, "nearest_atom_to_that_site_now_A": 2.64, "Ti_to_that_A": 5.32, "over_the_lowest_form_eV": {"r²SCAN": 0.0}}, {"form": "B", "Ti": {"neighbours_A": {"Rh": [2.67, 2.68, 2.68, 2.68, 2.68, 2.68, 2.68, 2.68, 2.68, 2.68, 2.68, 2.68]}, "next_atom_beyond_those_A": 3.79, "Voronoi_volume_A3": 13.6, "from_the_nearest_Rh_site_A": 0.0, "Bader_charge_e": 1.56}, "emptiest_Rh_site_before_it_was_emptied": {"neighbours_A": {"Rh": [2.69, 2.69, 2.69, 2.69, 2.69, 2.69, 2.69, 2.69, 2.69, 2.69, 2.69, 2.69]}, "next_atom_beyond_those_A": 3.8, "Voronoi_volume_A3": 13.7}, "nearest_atom_to_that_site_now_A": 2.63, "Ti_to_that_A": 7.11, "over_the_lowest_form_eV": {"r²SCAN": 0.05}}, {"form": "C", "Ti": {"neighbours_A": {"Rh": [2.61, 2.62, 2.62, 2.62, 2.67, 2.67, 2.72, 2.72, 2.72, 2.72, 2.76]}, "next_atom_beyond_those_A": 3.69, "Voronoi_volume_A3": 14.6, "from_the_nearest_Rh_site_A": 0.1, "Bader_charge_e": 1.55}, "emptiest_Rh_site_before_it_was_emptied": {"neighbours_A": {"Rh": [2.69, 2.69, 2.69, 2.69, 2.69, 2.69, 2.69, 2.69, 2.69, 2.69, 2.69, 2.69]}, "next_atom_beyond_those_A": 3.8, "Voronoi_volume_A3": 13.7}, "nearest_atom_to_that_site_now_A": 2.59, "Ti_to_that_A": 2.59, "over_the_lowest_form_eV": {"r²SCAN": 0.17}}], "lowest_form_over_the_lowest_state_of_Ti_here_eV": {"r²SCAN": 1.72, "PBEsol": 1.97, "RPBE": 1.62}, "main_hops": [{"hop": 1, "between_forms": ["C", "C"], "atoms_that_move_A": [["Ti", 2.49]], "Ti_at_the_top": {"neighbours_A": {"Rh": [2.4, 2.41, 2.41, 2.41]}, "next_atom_beyond_those_A": 2.93, "Voronoi_volume_A3": 16.9, "Bader_charge_e": 1.55}, "top_over_its_two_ends_eV": {"r²SCAN": [1.1, 1.1]}, "top_over_the_lowest_form_eV": {"r²SCAN": 1.27}}, {"hop": 2, "between_forms": ["C", "C"], "atoms_that_move_A": [["Rh", 2.62]], "Rh_at_the_top": {"neighbours_A": {"Ti": [2.34], "Rh": [2.47, 2.49, 2.57, 2.81, 2.82, 3.02, 3.02]}, "next_atom_beyond_those_A": 3.42, "Voronoi_volume_A3": 17.2, "Bader_charge_e": -0.13}, "top_over_its_two_ends_eV": {"r²SCAN": [1.83, 1.83]}, "top_over_the_lowest_form_eV": {"r²SCAN": 2.0}}], "lowest_route_in_any_direction": {"hops_in_a_repeat": 4, "repeat_A": 2.69, "highest_hop": 2, "migration_barrier_eV": {"r²SCAN": 2.0, "PBEsol": 2.11, "RPBE": 1.84}}}, {"defect": "Ti as an interstitial, or on a site beside an interstitial Rh atom", "not_calculated": "The learned potential put this defect's forms, and any routes that it found, over 1 eV above another's."}], "at_the_boundary": [{"defect": "Ti on a site", "searched": {"PET-MAD": {"starts": 25, "forms": 9}, "r²SCAN": {"forms": 6}}, "forms": [{"form": "A", "Ti": {"height_A": 3.9, "neighbours_A": {"Rh": [2.64, 2.64, 2.66, 2.67, 2.67, 2.67, 2.67, 2.68, 2.68, 2.69, 2.7, 2.72]}, "next_atom_beyond_those_A": 3.77, "Voronoi_volume_A3": 13.5, "from_the_nearest_Rh_site_A": 0.04, "Bader_charge_e": 1.55}, "over_the_lowest_form_eV": {"r²SCAN": 0.0}}, {"form": "B", "Ti": {"height_A": 0.73, "neighbours_A": {"Rh": [2.46, 2.5, 2.58, 2.61, 2.66, 2.68, 2.74, 2.87, 2.98, 3.02, 3.05]}, "next_atom_beyond_those_A": 3.39, "Voronoi_volume_A3": 15.1, "from_the_nearest_Rh_site_A": 0.15, "Bader_charge_e": 1.54}, "over_the_lowest_form_eV": {"r²SCAN": 0.02}}, {"form": "C", "Ti": {"height_A": 4.43, "neighbours_A": {"Rh": [2.65, 2.66, 2.66, 2.66, 2.66, 2.67, 2.67, 2.68, 2.68, 2.68, 2.69, 2.7]}, "next_atom_beyond_those_A": 3.76, "Voronoi_volume_A3": 13.5, "from_the_nearest_Rh_site_A": 0.02, "Bader_charge_e": 1.55}, "over_the_lowest_form_eV": {"r²SCAN": 0.06}}], "lowest_form_over_the_lowest_state_of_Ti_here_eV": {"r²SCAN": 0.0, "PBEsol": 0.0, "RPBE": 0.0}}, {"defect": "Ti in place of Rh, with one Rh vacancy", "searched": {"PET-MAD": {"starts": 292, "forms": 258, "paths": 454}, "r²SCAN": {"forms": 18, "paths": 12, "further_tops_looked_at": 5}}, "forms": [{"form": "A", "Ti": {"height_A": 0.41, "neighbours_A": {"Rh": [2.65, 2.65, 2.65, 2.66, 2.7, 2.8, 2.88, 2.91, 2.96, 3.02, 3.06, 3.07]}, "next_atom_beyond_those_A": 3.81, "Voronoi_volume_A3": 16.7, "from_the_nearest_Rh_site_A": 0.56, "Bader_charge_e": 1.57}, "emptiest_Rh_site_before_it_was_emptied": {"height_A": 0.52, "neighbours_A": {"Rh": [2.48, 2.52, 2.55, 2.58, 2.59, 2.6, 2.61, 2.64, 2.66]}, "next_atom_beyond_those_A": 3.45, "Voronoi_volume_A3": 14.0}, "nearest_atom_to_that_site_now_A": 1.99, "Ti_to_that_A": 1.99, "over_the_lowest_form_eV": {"r²SCAN": 0.0}}, {"form": "B", "Ti": {"height_A": 1.67, "neighbours_A": {"Rh": [2.6, 2.6, 2.63, 2.7, 2.71, 2.72, 2.74, 2.78, 2.83, 2.86, 2.9]}, "next_atom_beyond_those_A": 3.49, "Voronoi_volume_A3": 15.5, "from_the_nearest_Rh_site_A": 0.24, "Bader_charge_e": 1.57}, "emptiest_Rh_site_before_it_was_emptied": {"height_A": 0.52, "neighbours_A": {"Rh": [2.48, 2.52, 2.55, 2.58, 2.59, 2.6, 2.61, 2.64, 2.66]}, "next_atom_beyond_those_A": 3.45, "Voronoi_volume_A3": 14.0}, "nearest_atom_to_that_site_now_A": 2.19, "Ti_to_that_A": 2.44, "over_the_lowest_form_eV": {"r²SCAN": 0.01}}, {"form": "C", "Ti": {"height_A": 0.69, "neighbours_A": {"Rh": [2.41, 2.48, 2.55, 2.6, 2.74, 2.87, 2.88, 2.92, 2.92, 3.01]}, "next_atom_beyond_those_A": 3.19, "Voronoi_volume_A3": 15.8, "from_the_nearest_Rh_site_A": 0.35, "Bader_charge_e": 1.54}, "emptiest_Rh_site_before_it_was_emptied": {"height_A": 0.52, "neighbours_A": {"Rh": [2.48, 2.52, 2.55, 2.58, 2.59, 2.6, 2.61, 2.64, 2.66]}, "next_atom_beyond_those_A": 3.45, "Voronoi_volume_A3": 14.0}, "nearest_atom_to_that_site_now_A": 2.08, "Ti_to_that_A": 2.32, "over_the_lowest_form_eV": {"r²SCAN": 0.03}}, {"form": "D", "Ti": {"height_A": 1.77, "neighbours_A": {"Rh": [2.53, 2.58, 2.61, 2.65, 2.66, 2.74, 2.76, 2.77, 2.82, 2.9, 2.94]}, "next_atom_beyond_those_A": 3.35, "Voronoi_volume_A3": 15.1, "from_the_nearest_Rh_site_A": 0.14, "Bader_charge_e": 1.56}, "emptiest_Rh_site_before_it_was_emptied": {"height_A": 0.52, "neighbours_A": {"Rh": [2.48, 2.52, 2.55, 2.58, 2.59, 2.6, 2.61, 2.64, 2.66]}, "next_atom_beyond_those_A": 3.45, "Voronoi_volume_A3": 14.0}, "nearest_atom_to_that_site_now_A": 2.17, "Ti_to_that_A": 2.56, "over_the_lowest_form_eV": {"r²SCAN": 0.04}}, {"form": "E", "Ti": {"height_A": 0.39, "neighbours_A": {"Rh": [2.45, 2.51, 2.52, 2.52, 2.57, 2.58, 2.66, 2.67, 2.7]}, "next_atom_beyond_those_A": 3.35, "Voronoi_volume_A3": 13.8, "from_the_nearest_Rh_site_A": 0.16, "Bader_charge_e": 1.48}, "emptiest_Rh_site_before_it_was_emptied": {"height_A": 0.52, "neighbours_A": {"Rh": [2.48, 2.52, 2.55, 2.58, 2.59, 2.6, 2.61, 2.64, 2.66]}, "next_atom_beyond_those_A": 3.45, "Voronoi_volume_A3": 14.0}, "nearest_atom_to_that_site_now_A": 2.18, "Ti_to_that_A": 3.5, "over_the_lowest_form_eV": {"r²SCAN": 0.23}}, {"form": "F", "Ti": {"height_A": 0.43, "neighbours_A": {"Rh": [2.46, 2.5, 2.56, 2.57, 2.58, 2.62, 2.66, 2.7, 2.72]}, "next_atom_beyond_those_A": 3.39, "Voronoi_volume_A3": 14.1, "from_the_nearest_Rh_site_A": 0.19, "Bader_charge_e": 1.5}, "emptiest_Rh_site_before_it_was_emptied": {"height_A": 0.52, "neighbours_A": {"Rh": [2.48, 2.52, 2.55, 2.58, 2.59, 2.6, 2.61, 2.64, 2.66]}, "next_atom_beyond_those_A": 3.45, "Voronoi_volume_A3": 14.0}, "nearest_atom_to_that_site_now_A": 1.82, "Ti_to_that_A": 4.21, "over_the_lowest_form_eV": {"r²SCAN": 0.24}}, {"form": "G", "Ti": {"height_A": 0.42, "neighbours_A": {"Rh": [2.41, 2.5, 2.53, 2.54, 2.55, 2.61, 2.62, 2.67, 2.71]}, "next_atom_beyond_those_A": 3.46, "Voronoi_volume_A3": 13.7, "from_the_nearest_Rh_site_A": 0.11, "Bader_charge_e": 1.48}, "emptiest_Rh_site_before_it_was_emptied": {"height_A": 0.85, "neighbours_A": {"Rh": [2.48, 2.52, 2.6, 2.62, 2.64, 2.68, 2.73, 2.77, 2.89, 2.91]}, "next_atom_beyond_those_A": 3.2, "Voronoi_volume_A3": 14.9}, "nearest_atom_to_that_site_now_A": 2.23, "Ti_to_that_A": 4.46, "over_the_lowest_form_eV": {"r²SCAN": 0.45}}], "lowest_form_over_the_lowest_state_of_Ti_here_eV": {"r²SCAN": 0.99, "PBEsol": 1.01, "RPBE": 0.87}, "main_hops": [{"hop": 1, "between_forms": ["C", "one that isn't listed"], "atoms_that_move_A": [["Ti", 2.15], ["Rh", 2.08]], "Ti_at_the_top": {"height_A": 0.47, "neighbours_A": {"Rh": [2.43, 2.48, 2.49, 2.5, 2.65, 2.74, 2.78, 2.81, 2.95]}, "next_atom_beyond_those_A": 3.25, "Voronoi_volume_A3": 15.0, "Bader_charge_e": 1.52}, "top_over_the_lowest_form_eV": {"r²SCAN": 0.84}}, {"hop": 2, "between_forms": ["F", "A"], "atoms_that_move_A": [["Rh", 2.38], ["Ti", 2.05]], "Ti_at_the_top": {"height_A": 0.28, "neighbours_A": {"Rh": [2.48, 2.57, 2.58, 2.63, 2.66, 2.76, 2.82, 2.87, 2.89, 2.96]}, "next_atom_beyond_those_A": 3.34, "Voronoi_volume_A3": 15.5, "Bader_charge_e": 1.53}, "top_over_its_two_ends_eV": {"r²SCAN": [0.7, 0.94]}, "top_over_the_lowest_form_eV": {"r²SCAN": 0.94}}, {"hop": 3, "between_forms": ["E", "G"], "atoms_that_move_A": [["Rh", 2.09]], "Rh_at_the_top": {"height_A": 0.49, "neighbours_A": {"Rh": [2.36, 2.46, 2.51, 2.76, 2.87]}, "next_atom_beyond_those_A": 3.07, "Voronoi_volume_A3": 17.3, "Bader_charge_e": 0.04}, "top_over_its_two_ends_eV": {"r²SCAN": [0.8, 0.57]}, "top_over_the_lowest_form_eV": {"r²SCAN": 1.02}}], "lowest_route_along_[-111]": {"hops_in_a_repeat": 16, "repeat_A": {"[-111]": 6.58, "[1-45]": 0.0}, "highest_hop": 2, "migration_barrier_eV": {"r²SCAN": 0.94, "PBEsol": 0.97, "RPBE": 0.84}}, "lowest_route_along_[1-45]": {"hops_in_a_repeat": 12, "repeat_A": {"[-111]": 2.19, "[1-45]": 4.11}, "highest_hop": 3, "migration_barrier_eV": {"r²SCAN": 1.02, "PBEsol": 1.09, "RPBE": 0.93}}}, {"defect": "Ti as an interstitial, or on a site beside an interstitial Rh atom", "searched": {"PET-MAD": {"starts": 171, "forms": 29, "paths": 309}, "r²SCAN": {"forms": 12, "paths": 3, "further_tops_looked_at": 3}}, "forms": [{"form": "A", "Ti": {"height_A": 0.97, "neighbours_A": {"Rh": [2.38, 2.44, 2.48, 2.63, 2.65, 2.66, 2.8, 2.82, 2.88, 2.97]}, "next_atom_beyond_those_A": 3.14, "Voronoi_volume_A3": 14.5, "from_the_nearest_Rh_site_A": 0.29, "Bader_charge_e": 1.54}, "Rh_atom_farthest_off_a_site": {"height_A": 0.41, "neighbours_A": {"Rh": [2.37, 2.42, 2.44, 2.46, 2.49, 2.53, 2.59, 2.64], "Ti": [2.38]}, "next_atom_beyond_those_A": 3.33, "Voronoi_volume_A3": 12.1, "from_the_nearest_Rh_site_A": 2.03}, "Ti_to_that_A": 2.38, "host_atoms_well_off_their_sites": 1, "over_the_lowest_form_eV": {"r²SCAN": 0.0}}, {"form": "B", "Ti": {"height_A": 1.94, "neighbours_A": {"Rh": [2.45, 2.49, 2.58, 2.61, 2.62, 2.74, 2.78, 2.81, 2.81, 2.82, 2.87, 3.0, 3.17]}, "next_atom_beyond_those_A": 3.63, "Voronoi_volume_A3": 13.9, "from_the_nearest_Rh_site_A": 0.16, "Bader_charge_e": 1.55}, "Rh_atom_farthest_off_a_site": {"height_A": 0.48, "neighbours_A": {"Rh": [2.39, 2.41, 2.43, 2.44, 2.45, 2.57, 2.58, 2.59], "Ti": [2.45]}, "next_atom_beyond_those_A": 3.29, "Voronoi_volume_A3": 12.1, "from_the_nearest_Rh_site_A": 2.06}, "Ti_to_that_A": 2.45, "host_atoms_well_off_their_sites": 1, "over_the_lowest_form_eV": {"r²SCAN": 0.06}}, {"form": "C", "Ti": {"height_A": 0.46, "neighbours_A": {"Rh": [2.34, 2.35, 2.38, 2.4, 2.42, 2.43, 2.58, 2.6, 2.61]}, "next_atom_beyond_those_A": 3.29, "Voronoi_volume_A3": 11.7, "from_the_nearest_Rh_site_A": 2.06, "Bader_charge_e": 1.42}, "over_the_lowest_form_eV": {"r²SCAN": 0.09}}, {"form": "D", "Ti": {"height_A": 0.92, "neighbours_A": {"Rh": [2.37, 2.42, 2.52, 2.62, 2.62, 2.65, 2.71, 2.75, 2.85, 2.95]}, "next_atom_beyond_those_A": 3.21, "Voronoi_volume_A3": 14.2, "from_the_nearest_Rh_site_A": 0.34, "Bader_charge_e": 1.52}, "Rh_atom_farthest_off_a_site": {"height_A": 0.46, "neighbours_A": {"Rh": [2.38, 2.4, 2.42, 2.46, 2.47, 2.54, 2.61, 2.61], "Ti": [2.42]}, "next_atom_beyond_those_A": 3.28, "Voronoi_volume_A3": 12.1, "from_the_nearest_Rh_site_A": 2.05}, "Ti_to_that_A": 2.42, "host_atoms_well_off_their_sites": 1, "over_the_lowest_form_eV": {"r²SCAN": 0.32}}, {"form": "E", "Ti": {"height_A": 0.59, "neighbours_A": {"Rh": [2.34, 2.45, 2.48, 2.53, 2.59, 2.62, 2.66, 2.88, 2.9, 2.95]}, "next_atom_beyond_those_A": 3.27, "Voronoi_volume_A3": 13.8, "from_the_nearest_Rh_site_A": 0.28, "Bader_charge_e": 1.49}, "Rh_atom_farthest_off_a_site": {"height_A": 0.42, "neighbours_A": {"Rh": [2.38, 2.4, 2.43, 2.48, 2.49, 2.57, 2.59, 2.6], "Ti": [2.45]}, "next_atom_beyond_those_A": 3.35, "Voronoi_volume_A3": 12.2, "from_the_nearest_Rh_site_A": 2.03}, "Ti_to_that_A": 2.45, "host_atoms_well_off_their_sites": 1, "over_the_lowest_form_eV": {"r²SCAN": 0.37}}], "lowest_form_over_the_lowest_state_of_Ti_here_eV": {"r²SCAN": 1.58, "PBEsol": 1.68, "RPBE": 1.4}, "main_hops": [{"hop": 1, "between_forms": ["E", "D"], "atoms_that_move_A": [["Ti", 2.16], ["Rh", 2.14], ["Rh", 2.08]], "Ti_at_the_top": {"height_A": 0.02, "neighbours_A": {"Rh": [2.42, 2.61, 2.68, 2.69, 2.69, 2.72, 2.74, 2.87, 3.0, 3.08]}, "next_atom_beyond_those_A": 3.29, "Voronoi_volume_A3": 16.1, "Bader_charge_e": 1.54}, "top_over_its_two_ends_eV": {"r²SCAN": [0.98, 1.03]}, "top_over_the_lowest_form_eV": {"r²SCAN": 1.35}}, {"hop": 2, "between_forms": ["C", "E"], "atoms_that_move_A": [["Ti", 2.57], ["Rh", 2.1]], "Ti_at_the_top": {"height_A": 0.53, "neighbours_A": {"Rh": [2.33, 2.33, 2.37, 2.47, 2.49, 2.63, 2.65, 2.86]}, "next_atom_beyond_those_A": 2.92, "Voronoi_volume_A3": 13.2, "Bader_charge_e": 1.47}, "top_over_its_two_ends_eV": {"r²SCAN": [1.27, 1.0]}, "top_over_the_lowest_form_eV": {"r²SCAN": 1.37}}], "lowest_route_along_[-111]": {"hops_in_a_repeat": 3, "repeat_A": {"[-111]": 2.19, "[1-45]": 4.11}, "highest_hop": 2, "migration_barrier_eV": {"r²SCAN": 1.37, "PBEsol": 1.39, "RPBE": 1.23}}, "lowest_route_along_[1-45]": {"hops_in_a_repeat": 3, "repeat_A": {"[-111]": 2.19, "[1-45]": 4.11}, "highest_hop": 2, "migration_barrier_eV": {"r²SCAN": 1.37, "PBEsol": 1.39, "RPBE": 1.23}}}], "result": {"in the perfect crystal": {"carried_in_r²SCAN_by": "Ti in place of Rh, with one Rh vacancy", "activation_energy_eV": {"r²SCAN": 3.72, "PBEsol": 4.07, "RPBE": 3.46}}, "along [-111]": {"carried_in_r²SCAN_by": "Ti in place of Rh, with one Rh vacancy", "activation_energy_eV": {"r²SCAN": 1.93, "PBEsol": 1.98, "RPBE": 1.71}}, "along [1-45]": {"carried_in_r²SCAN_by": "Ti in place of Rh, with one Rh vacancy", "activation_energy_eV": {"r²SCAN": 2.02, "PBEsol": 2.1, "RPBE": 1.8}}, "segregation_energy_eV_negative_if_bound": {"r²SCAN": -0.03, "PBEsol": -0.08, "RPBE": -0.03}, "easiest_top_over_the_lowest_state_in_the_perfect_crystal_eV": {"r²SCAN": 1.9, "PBEsol": 1.9, "RPBE": 1.69}, "easiest_direction_less_the_perfect_crystal_eV": {"r²SCAN": -1.79, "PBEsol": -2.09, "RPBE": -1.74}, "agreement": "The methods agree on the sign. In r²SCAN, PBEsol and RPBE the activation energy is lower along the boundary. They span 0.35 eV, or 17% of the largest.", "with_the_segregation_energy_counted": {"about": "That difference plus the segregation energy is the change in the activation energy of the flux of Ti, while it's dilute and in equilibrium with the perfect crystal. A strongly bound one soon fills its sites, and then gains less.", "easiest_direction_less_the_perfect_crystal_eV": {"r²SCAN": -1.82, "PBEsol": -2.17, "RPBE": -1.77}, "agreement": "The methods agree on the sign. In r²SCAN, PBEsol and RPBE that flux has a lower activation energy along the boundary. They span 0.40 eV, or 18% of the largest."}, "log10_rates": {"about": "The common logarithm of (kT/h) exp(−E/kT), per second, with that activation energy as E. The prefactor is assumed, and entropies and correlation are left out, so it may be off by a few powers of ten.", "at_100_C": {"easiest direction": {"r²SCAN": -13.2, "PBEsol": -13.9, "RPBE": -10.2, "spread": 3.7}, "perfect crystal": {"r²SCAN": -37.4, "PBEsol": -42.1, "RPBE": -33.8, "spread": 8.3}}, "at_400_C": {"easiest direction": {"r²SCAN": -1.3, "PBEsol": -1.7, "RPBE": 0.3, "spread": 2.0}, "perfect crystal": {"r²SCAN": -14.7, "PBEsol": -17.3, "RPBE": -12.8, "spread": 4.5}}}}, "structures": {"of": "Ti in place of Rh, with one Rh vacancy, at the boundary, relaxed in r²SCAN", "cell_A": [[8.7772, -4.1051, 0.0], [2.1943, 8.2103, 0.0], [0.0, 0.0, 24.8754]], "boundary_at_z_A": 12.44, "symbols": "Rh Rh Rh Rh Rh Rh Rh Rh Rh Rh Rh Rh Rh Rh Rh Rh Rh Rh Rh Rh Rh Rh Rh Rh Rh Rh Rh Rh Rh Rh Rh Rh Rh Rh Rh Rh Rh Rh Rh Rh Rh Rh Rh Rh Rh Rh Rh Rh Rh Rh Rh Rh Rh Rh Rh Rh Rh Rh Rh Rh Rh Rh Rh Rh Rh Rh Rh Rh Rh Rh Rh Rh Rh Rh Rh Rh Rh Rh Rh Rh Rh Rh Rh Rh Rh Rh Rh Rh Rh Rh Rh Rh Rh Rh Rh Rh Rh Rh Rh Rh Rh Rh Rh Rh Rh Rh Rh Rh Rh Rh Rh Rh Rh Rh Rh Rh Rh Rh Rh Rh Rh Rh Rh Rh Rh Rh Rh Rh Rh Rh Rh Rh Rh Rh Rh Rh Rh Rh Rh Rh Rh Rh Ti", "lowest_form_A": [[2.66, 3.67, 0.52], [0.66, 5.29, 0.85], [0.54, 2.43, 1.38], [-1.68, 3.95, 1.9], [1.61, 3.95, 22.97], [1.64, 6.53, 23.5], [-0.44, 1.18, 24.03], [-0.63, 3.67, 24.35], [9.25, 3.67, 0.52], [7.24, 5.29, 0.85], [7.12, 2.43, 1.38], [4.9, 3.95, 1.9], [8.19, 3.95, 22.97], [8.22, 6.53, 23.5], [6.14, 1.18, 24.03], [5.96, 3.67, 24.35], [7.05, 7.78, 0.52], [5.04, 9.39, 0.85], [4.93, 6.53, 1.38], [2.71, 8.06, 1.9], [6.0, 8.06, 22.97], [6.02, 10.64, 23.5], [3.95, 5.29, 24.03], [3.76, 7.78, 24.35], [2.74, 5.44, 2.44], [2.72, 2.78, 2.95], [0.52, 4.25, 3.41], [0.54, 1.62, 3.95], [-1.66, 3.09, 4.45], [2.73, 4.55, 4.98], [0.53, 6.01, 5.48], [0.52, 3.38, 5.96], [0.53, 0.75, 6.5], [2.71, 6.32, 7.01], [2.71, 3.69, 7.49], [0.51, 5.14, 8.01], [0.51, 2.52, 8.52], [-1.69, 3.97, 9.06], [2.72, 5.43, 9.56], [2.68, 2.84, 10.06], [0.55, 4.28, 10.57], [0.5, 1.68, 11.04], [2.55, 6.81, 11.72], [-0.39, 4.5, 12.95], [1.7, 5.71, 13.79], [3.87, 4.22, 14.23], [-0.49, 2.75, 14.81], [-0.5, 5.4, 15.36], [1.7, 3.94, 15.78], [1.67, 6.58, 16.34], [3.86, 5.11, 16.84], [-0.53, 3.65, 17.37], [1.66, 2.2, 17.88], [1.67, 4.83, 18.37], [1.66, 7.46, 18.9], [-0.53, 1.88, 19.39], [-0.54, 4.53, 19.89], [1.66, 3.07, 20.42], [1.65, 5.71, 20.92], [3.83, 4.24, 21.46], [-0.55, 2.77, 21.92], [-0.54, 5.43, 22.44], [9.32, 5.44, 2.43], [9.31, 2.78, 2.95], [7.11, 4.25, 3.42], [7.12, 1.62, 3.95], [4.92, 3.09, 4.46], [9.31, 4.55, 4.98], [7.11, 6.02, 5.49], [7.1, 3.37, 5.97], [7.11, 0.75, 6.5], [9.29, 6.33, 6.98], [9.29, 3.68, 7.49], [7.09, 5.15, 8.02], [7.1, 2.5, 8.54], [4.91, 3.98, 9.08], [9.3, 5.45, 9.5], [9.31, 2.77, 10.03], [7.15, 4.27, 10.55], [7.1, 1.71, 11.11], [9.17, 7.03, 11.63], [9.41, 4.53, 11.91], [6.15, 4.52, 12.93], [8.16, 2.9, 13.29], [8.25, 5.75, 13.82], [10.48, 4.25, 14.31], [6.06, 2.76, 14.84], [6.08, 5.43, 15.37], [8.26, 3.94, 15.84], [8.25, 6.58, 16.36], [10.45, 5.12, 16.85], [6.05, 3.65, 17.38], [8.24, 2.19, 17.89], [8.25, 4.83, 18.38], [8.24, 7.46, 18.91], [6.05, 1.88, 19.39], [6.05, 4.53, 19.9], [8.24, 3.07, 20.42], [8.24, 5.71, 20.93], [10.42, 4.24, 21.46], [6.03, 2.77, 21.92], [6.04, 5.44, 22.44], [7.13, 9.54, 2.44], [7.11, 6.88, 2.95], [4.91, 8.36, 3.42], [4.93, 5.73, 3.95], [2.73, 7.19, 4.47], [7.12, 8.65, 4.99], [4.92, 10.12, 5.48], [4.91, 7.49, 5.99], [4.92, 4.86, 6.51], [7.1, 10.44, 7.0], [7.1, 7.8, 7.51], [4.9, 9.26, 8.03], [4.9, 6.6, 8.55], [2.73, 8.07, 9.05], [7.09, 9.6, 9.55], [7.07, 6.89, 10.07], [4.94, 8.38, 10.55], [4.85, 5.76, 11.1], [6.78, 11.2, 11.72], [7.18, 8.69, 11.93], [3.89, 8.65, 12.9], [5.93, 7.0, 13.26], [6.02, 9.84, 13.86], [8.31, 8.33, 14.32], [3.86, 6.86, 14.82], [3.86, 9.55, 15.31], [6.06, 8.05, 15.83], [6.05, 10.69, 16.34], [8.25, 9.22, 16.85], [3.86, 7.76, 17.37], [6.06, 6.3, 17.89], [6.05, 8.94, 18.36], [6.04, 11.57, 18.9], [3.86, 6.0, 19.38], [3.86, 8.64, 19.89], [6.05, 7.18, 20.42], [6.04, 9.82, 20.93], [8.22, 8.35, 21.46], [3.84, 6.88, 21.92], [3.85, 9.54, 22.44], [1.84, 3.08, 12.84]], "top_of_the_easiest_route_A": [[2.66, 3.67, 0.52], [0.66, 5.29, 0.85], [0.54, 2.43, 1.38], [-1.68, 3.95, 1.9], [1.61, 3.95, 22.97], [1.64, 6.53, 23.5], [-0.44, 1.18, 24.03], [-0.63, 3.67, 24.35], [9.25, 3.67, 0.52], [7.24, 5.29, 0.85], [7.12, 2.43, 1.38], [4.9, 3.95, 1.9], [8.19, 3.95, 22.97], [8.22, 6.53, 23.5], [6.14, 1.18, 24.03], [5.96, 3.67, 24.35], [7.05, 7.78, 0.52], [5.04, 9.39, 0.85], [4.93, 6.53, 1.38], [2.71, 8.06, 1.9], [6.0, 8.06, 22.97], [6.02, 10.64, 23.5], [3.95, 5.29, 24.03], [3.76, 7.78, 24.35], [2.74, 5.43, 2.43], [2.72, 2.76, 2.95], [0.52, 4.23, 3.41], [0.53, 1.6, 3.95], [-1.67, 3.06, 4.45], [2.71, 4.51, 4.97], [0.52, 5.97, 5.47], [0.51, 3.34, 5.96], [0.52, 0.7, 6.49], [2.7, 6.28, 6.99], [2.69, 3.64, 7.51], [0.5, 5.1, 8.01], [0.49, 2.46, 8.47], [-1.74, 3.91, 9.01], [2.68, 5.38, 9.64], [2.68, 2.73, 10.09], [0.5, 4.19, 10.49], [0.41, 1.58, 10.88], [2.71, 7.13, 11.78], [-0.16, 4.4, 12.94], [1.6, 1.57, 12.92], [1.71, 5.85, 13.87], [3.92, 4.29, 14.32], [-0.45, 2.78, 14.83], [-0.47, 5.45, 15.37], [1.72, 4.0, 15.83], [1.68, 6.65, 16.39], [3.88, 5.18, 16.86], [-0.51, 3.7, 17.38], [1.68, 2.25, 17.91], [1.68, 4.87, 18.38], [1.67, 7.5, 18.92], [-0.52, 1.92, 19.4], [-0.53, 4.56, 19.9], [1.67, 3.1, 20.43], [1.66, 5.73, 20.93], [3.84, 4.26, 21.46], [-0.55, 2.78, 21.92], [-0.54, 5.44, 22.44], [9.32, 5.43, 2.44], [9.3, 2.76, 2.95], [7.1, 4.23, 3.42], [7.11, 1.6, 3.94], [4.91, 3.06, 4.46], [9.3, 4.51, 4.97], [7.1, 5.97, 5.48], [7.09, 3.33, 5.98], [7.1, 0.71, 6.5], [9.27, 6.28, 6.97], [9.28, 3.62, 7.5], [7.06, 5.09, 8.01], [7.09, 2.44, 8.55], [4.87, 3.92, 9.06], [9.23, 5.39, 9.48], [9.31, 2.72, 10.09], [7.1, 4.19, 10.55], [7.14, 1.56, 11.11], [9.2, 7.05, 11.6], [9.33, 4.54, 11.94], [6.18, 4.57, 12.96], [8.1, 2.8, 13.22], [8.23, 5.88, 13.8], [10.55, 4.35, 14.25], [6.08, 2.82, 14.86], [6.09, 5.52, 15.36], [8.3, 4.0, 15.78], [8.29, 6.64, 16.34], [10.47, 5.16, 16.86], [6.08, 3.71, 17.38], [8.26, 2.24, 17.89], [8.27, 4.87, 18.37], [8.26, 7.5, 18.91], [6.06, 1.92, 19.39], [6.06, 4.57, 19.9], [8.25, 3.1, 20.42], [8.24, 5.73, 20.93], [10.42, 4.26, 21.46], [6.04, 2.79, 21.92], [6.05, 5.44, 22.44], [7.13, 9.54, 2.43], [7.1, 6.87, 2.95], [4.91, 8.34, 3.42], [4.92, 5.71, 3.95], [2.72, 7.16, 4.46], [7.11, 8.63, 4.98], [4.91, 10.08, 5.49], [4.9, 7.44, 5.99], [4.89, 4.82, 6.51], [7.08, 10.39, 7.01], [7.07, 7.74, 7.5], [4.89, 9.17, 8.03], [4.87, 6.55, 8.56], [2.7, 8.0, 9.04], [7.07, 9.5, 9.54], [7.05, 6.85, 10.06], [4.88, 8.32, 10.7], [4.82, 5.65, 11.1], [6.98, 11.17, 11.61], [7.17, 8.64, 11.95], [5.71, 7.05, 13.17], [6.08, 9.93, 13.84], [8.35, 8.42, 14.29], [3.85, 6.97, 14.85], [3.9, 9.58, 15.42], [6.11, 8.11, 15.8], [6.08, 10.74, 16.36], [8.27, 9.27, 16.86], [3.89, 7.81, 17.39], [6.08, 6.35, 17.88], [6.07, 8.98, 18.38], [6.06, 11.62, 18.9], [3.88, 6.03, 19.4], [3.87, 8.67, 19.91], [6.06, 7.2, 20.42], [6.05, 9.84, 20.93], [8.23, 8.37, 21.46], [3.84, 6.89, 21.92], [3.85, 9.55, 22.45], [2.54, 4.27, 12.15]]}, "run_times": ["search for forms and paths on the learned potential PET-MAD, 20 runs (107 to 145 atoms): 3 to 2,741 s each on 8 vCPUs (AMD EPYC, Intel Xeon).", "search for forms and paths on the learned potential PET-MAD, 2 runs (143 to 145 atoms): 1,670 to 1,960 s each on 16 vCPUs (Intel Xeon).", "force constants on the learned potential PET-MAD, from which DFT's optimiser starts, 20 runs (143 to 145 atoms): 40 to 264 s each on 8 vCPUs (AMD EPYC, Intel Xeon).", "r²SCAN relaxations of forms, paths and saddles in the DFT code, 21 runs (143 to 145 atoms): 13 to 123 s each on one H100.", "r²SCAN single point, with a search for lower electronic states, in the DFT code, 26 runs (107 to 145 atoms): 35 to 58 s each on one H100.", "PBEsol stresses of the perfect crystal, for its lattice, in the DFT code (1 atoms): 6 s on 16 vCPUs (AMD EPYC).", "PBEsol single point, with a search for lower electronic states, in the DFT code, 10 runs (143 to 145 atoms): 24 to 55 s each on one H100.", "RPBE stresses of the perfect crystal, for its lattice, in the DFT code (1 atoms): 5 s on 16 vCPUs (AMD EPYC).", "RPBE single point, with a search for lower electronic states, in the DFT code, 10 runs (143 to 145 atoms): 26 to 33 s each on one H100.", "r²SCAN single point, with a search for lower electronic states, in the DFT code, 2 runs (108 to 144 atoms): 39 to 45 s each on one H200.", "PBEsol single point, with a search for lower electronic states, in the DFT code (144 atoms): 28 s on one H200.", "RPBE single point, with a search for lower electronic states, in the DFT code (144 atoms): 24 s on one H200.", "r²SCAN relaxations of forms, paths and saddles in the DFT code, 8 runs (107 to 108 atoms): 239 to 1,848 s each on 8 vCPUs (AMD EPYC, Intel Xeon).", "PBEsol single point, with a search for lower electronic states, in the DFT code, 5 runs (107 to 108 atoms): 139 to 743 s each on 8 vCPUs (AMD EPYC, Intel Xeon).", "RPBE single point, with a search for lower electronic states, in the DFT code, 5 runs (107 to 108 atoms): 259 to 891 s each on 8 vCPUs (AMD EPYC, Intel Xeon)."]}